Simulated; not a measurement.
{"material": "F-43m LiZnN(110) on Pnma GeS(100)", "family": "junctions of semiconductors and insulators", "design": {"substrate": "GeS", "film": "LiZnN", "fit": 1}, "method": "One abrupt interface between two stoichiometric slabs in vacuum, at 0 K, with the film strained to the substrate. Indices are on the axes of each space group's standard setting. Each crystal was relaxed beforehand in r²SCAN+rVV10 in VASP. The learned potential PET-MAD ranked its faces and endings, and with D3 chose the arrangement, and but for magnetic metals and some other magnets set the film's thinning and inner displacements and each slab's far face, which DFT holds as they are. r²SCAN+rVV10 in our DFT code (PAW, 480 eV, dipole correction) relaxed up to 6 Å on each side of the interface, and the same atoms of each slab alone, for up to three pairs of endings. The values are those of the pair with the highest work of separation less the cost of its two cuts, which is the potential's less what the bare slabs gain in DFT. Band edges are those of the unstrained bulk crystals in HSE06, plus any spin–orbit shift from r²SCAN in VASP, lined up by the atoms' potentials in each slab's middle, and followed to the interface along any field there.", "check_against_measurements": {"summary": "The valence offsets were compared with published measurements on 103 pairs, whatever face was measured, and the conduction offsets on 40, many of them derived from measured gaps. They were 0.91 and 0.93 eV off (root mean square). Half of the valence offsets were within 0.38 eV, but 19 missed by over 1 eV, and the worst by 3.9 eV. Sorted afterwards, those with a face that is said to be made neutral by a partly filled plane, or with a warning of a field, did no better than predicting no change, and those with a gap of over 6 eV were about 1.2 eV off. The work and the dipole are unchecked. About a fifth of the library was added after this comparison: most of its magnets, ordered alloys and semimetals, every crystal of over 24 atoms, and those with Pr, Nd or a noble gas.", "properties": {"valence offset": {"bar": "missed, with a mean error in a change of 0.92 eV, against a bar of 0.35 and 1.76 for predicting no change", "least_change_taken_as_resolved": "0.95 eV"}, "conduction offset": {"bar": "missed, with a mean error in a change of 0.70 eV, against a bar of 0.35 and 1.42 for predicting no change", "least_change_taken_as_resolved": "0.95 eV"}}}, "known_limit": "Our DFT code often warns that a k-mesh, which is shifted off Γ, lacks the crystal's symmetry. For 107 bulk crystals with that warning, the HSE06 gaps were within 0.1 eV of VASP's. Its effect on the slabs is untested.", "warnings": ["Nothing tests how far the two crystals would react in time, or whether this interface could be grown. Other faces, endings or oxygen contents can give very different values."], "caution": "Some of these results are doubtful; see the notes after them.", "substrate": {"formula": "GeS", "space_group": "Pnma", "lattice_lengths_A": [10.519, 3.602, 4.409], "face": "(100)", "cells_in_the_ending": 1, "outer_planes_before_relaxing": "GeS, GeS at 2.5 Å", "on_the_relaxed_bare_face": "each element's outermost atom lies at a depth of 0.0 Å for Ge and 0.3 Å for S", "hse06_gap_eV": 1.69, "r2scan_rvv10_gap_without_spin_orbit_coupling_eV": 1.3, "spin_orbit_coupling_included": true, "bare_ionisation_energy_eV": 5.16, "bare_electron_affinity_eV": 3.47}, "film": {"formula": "LiZnN", "space_group": "F-43m", "lattice_lengths_A": [4.86, 4.86, 4.86], "face": "(110)", "cells_in_the_ending": 1, "outer_planes_before_relaxing": "LiZnN, LiZnN at 1.7 Å", "on_the_relaxed_bare_face": "each element's outermost atom lies at a depth of 0.0 Å for Li, 0.5 Å for N and 0.8 Å for Zn", "note": "The lattice lengths are the unstrained crystal's, and the bare levels the strained film's.", "hse06_gap_eV": 1.9, "r2scan_rvv10_gap_without_spin_orbit_coupling_eV": 1.03, "spin_orbit_coupling_included": true, "bare_ionisation_energy_eV": 4.19, "bare_electron_affinity_eV": 2.29}, "fit": "4 cells of LiZnN(110) on 4 of GeS(100), with [1-1-2] along [011], in 63.5 Å² and 236 atoms; the film is strained by +0.1% and −5.0% in the plane and +1.2% along its normal", "values": {"valence_offset_eV": 0.22, "conduction_offset_eV": 0.43, "work_of_separation_J_per_m2": 1.19, "shortest_distance_across_A": 1.93, "interface_dipole_eV": -0.75, "alignment": "staggered (type II), with the lower conduction edge in GeS and the higher valence edge in LiZnN"}, "standard_errors": {}, "definitions": {"valence_offset_eV": "The film's valence edge less the substrate's.", "conduction_offset_eV": "The film's conduction edge less the substrate's.", "work_of_separation_J_per_m2": "The energy to part the interface into two relaxed slabs, with the film still strained.", "shortest_distance_across_A": "The shortest distance between an atom of the substrate and one of the film.", "interface_dipole_eV": "How far joining raises the film's levels against the substrate's, from where a common vacuum level puts them."}, "search": ["the learned potential PET-MAD, with D3's dispersion, relaxed 32 placings, and has a work of separation of 1.29 J/m² for this one", "GeS ends, before relaxing and in one cell of its face, in GeS, GeS at 2.5 Å", "LiZnN ends, before relaxing and in one cell of its face, in LiZnN, LiZnN at 1.7 Å"], "other_endings": [], "bonding": "shortest distance across 1.93 Å (N–Ge, the film's atom first); contacts within 1.17 times their covalent radii and 0.7 Å of both atoms' shortest: N–Ge 4.7 per nm² at 1.93–2.01 Å, Li–S 7.9 per nm² at 2.31–2.46 Å, Zn–S 4.7 per nm² at 2.37–2.42 Å, Li–Ge 1.6 per nm² at 2.62 Å", "structure": {"cell_A": [[3.602, 4.409, 0.0], [-7.204, 8.819, 0.0], [0.0, 0.0, 61.44]], "symbols": "Ge S S Ge Ge S S Ge Ge S S Ge Ge S S Ge Ge S S Ge Ge S S Ge Ge S S Ge Ge S S Ge Ge S S Ge Ge S S Ge Ge S S Ge Ge S S Ge Ge S S Ge Ge S S Ge Ge S S Ge Ge S S Ge Ge S S Ge Ge S S Ge Ge S S Ge Ge S S Ge Li Zn N Li Zn N Li Zn N Li Zn N Li Zn N Li Zn N Li Zn N Li Zn N Li Zn N Li Zn N Li Zn N Li Zn N Li Zn N Li Zn N Li Zn N Li Zn N Li Zn N Li Zn N Li Zn N Li Zn N Li Zn N Li Zn N Li Zn N Li Zn N Li Zn N Li Zn N Li Zn N Li Zn N Li Zn N Li Zn N Li Zn N Li Zn N Li Zn N Li Zn N Li Zn N Li Zn N Li Zn N Li Zn N Li Zn N Li Zn N Li Zn N Li Zn N Li Zn N Li Zn N Li Zn N Li Zn N Li Zn N Li Zn N Li Zn N Li Zn N Li Zn N Li Zn N", "substrate_atoms": 80, "positions_from_the_learned_potential_A": [[-0.9, 7.06, 6.76], [-2.7, 8.66, 7.07], [-0.9, 6.47, 9.11], [-2.7, 4.87, 9.41], [-0.9, 8.24, 12.13], [-2.7, 6.64, 12.42], [-0.9, 4.44, 14.49], [-2.7, 6.03, 14.79], [-0.9, 7.19, 17.39], [-2.7, 8.79, 17.68], [-0.9, 6.58, 19.75], [-2.7, 4.99, 20.05], [-0.9, 8.24, 22.65], [-2.7, 6.64, 22.94], [-0.9, 4.44, 25.01], [-2.7, 6.03, 25.31], [-0.75, 7.69, 27.61], [-2.66, 8.95, 28.17], [-0.71, 8.46, 31.43], [-3.02, 6.16, 31.35], [-4.5, 7.06, 6.76], [-6.3, 8.66, 7.07], [-4.5, 6.47, 9.11], [-2.7, 9.28, 9.41], [-4.5, 8.24, 12.13], [-2.7, 11.05, 12.42], [-0.9, 8.85, 14.49], [-2.7, 10.44, 14.79], [-4.5, 7.19, 17.39], [-6.3, 8.79, 17.68], [-4.5, 6.58, 19.75], [-2.7, 9.4, 20.05], [-4.5, 8.24, 22.65], [-2.7, 11.05, 22.94], [-0.9, 8.85, 25.01], [-2.7, 10.44, 25.31], [-4.3, 7.51, 27.54], [-6.33, 8.91, 28.09], [-5.75, 7.18, 31.23], [-3.72, 9.54, 31.38], [-4.5, 11.46, 6.76], [0.9, 4.25, 7.07], [-4.5, 10.87, 9.11], [-6.3, 9.28, 9.41], [2.7, 3.83, 12.13], [0.9, 2.24, 12.42], [-4.5, 8.85, 14.49], [0.9, 1.63, 14.79], [-4.5, 11.6, 17.39], [0.9, 4.38, 17.68], [-4.5, 10.99, 19.75], [-6.3, 9.4, 20.05], [2.7, 3.83, 22.65], [0.9, 2.24, 22.94], [-4.5, 8.85, 25.01], [0.9, 1.63, 25.31], [2.55, 3.21, 27.4], [0.99, 4.74, 28.15], [1.42, 1.91, 30.96], [0.12, 0.15, 30.35], [-0.9, 2.65, 6.76], [-2.7, 4.25, 7.07], [-0.9, 2.06, 9.11], [0.9, 4.87, 9.41], [-0.9, 3.83, 12.13], [0.9, 6.64, 12.42], [2.7, 4.44, 14.49], [0.9, 6.03, 14.79], [-0.9, 2.78, 17.39], [-2.7, 4.38, 17.68], [-0.9, 2.17, 19.75], [0.9, 4.99, 20.05], [-0.9, 3.83, 22.65], [0.9, 6.64, 22.94], [2.7, 4.44, 25.01], [0.9, 6.03, 25.31], [-0.85, 3.43, 28.87], [-2.71, 4.8, 28.22], [-0.84, 4.72, 31.1], [-2.26, 2.79, 31.63], [-5.35, 10.97, 54.68], [-1.5, 4.87, 53.94], [-1.97, 2.98, 54.19], [-0.85, 3.27, 52.34], [0.49, 7.12, 52.56], [-0.2, 5.18, 52.45], [0.0, 8.77, 50.75], [-0.45, 1.61, 50.68], [-2.01, 2.97, 50.71], [-0.88, 3.26, 48.99], [1.37, 3.82, 48.99], [0.69, 1.88, 48.99], [0.92, 5.46, 47.25], [-1.33, 4.92, 47.25], [-2.01, 2.98, 47.25], [-0.88, 3.26, 45.51], [1.37, 3.82, 45.51], [-0.21, 5.18, 45.51], [-5.38, 10.98, 43.77], [-1.33, 4.92, 43.77], [-2.01, 2.98, 43.77], [-0.88, 3.26, 42.03], [1.37, 3.82, 42.03], [-0.21, 5.18, 42.03], [0.92, 5.46, 40.29], [-0.43, 1.61, 40.29], [-2.01, 2.98, 40.29], [-0.88, 3.26, 38.55], [0.47, 7.12, 38.55], [0.69, 1.88, 38.55], [0.92, 5.43, 36.85], [-1.35, 4.93, 36.87], [-2.0, 2.98, 36.85], [-0.87, 3.3, 35.19], [1.34, 3.85, 35.03], [-0.21, 5.19, 35.2], [1.52, 4.23, 31.65], [-1.03, 4.99, 33.41], [-1.92, 3.1, 33.51], [-4.45, 7.66, 54.68], [-0.6, 1.57, 53.94], [2.53, 4.08, 54.19], [-7.15, 8.78, 52.34], [1.39, 3.82, 52.56], [0.7, 1.88, 52.45], [0.9, 5.46, 50.75], [-3.16, 11.53, 50.68], [2.49, 4.08, 50.71], [-3.58, 13.18, 48.99], [-4.93, 9.33, 48.99], [-5.61, 7.39, 48.99], [-5.38, 10.98, 47.25], [-0.43, 1.61, 47.25], [2.5, 4.08, 47.25], [-3.58, 13.18, 45.51], [-4.93, 9.33, 45.51], [0.69, 1.88, 45.51], [-4.48, 7.67, 43.77], [-0.43, 1.61, 43.77], [2.5, 4.08, 43.77], [-3.58, 13.18, 42.03], [-4.93, 9.33, 42.03], [0.69, 1.88, 42.03], [-5.38, 10.98, 40.29], [-3.13, 11.53, 40.29], [2.5, 4.08, 40.29], [-3.58, 13.18, 38.55], [1.37, 3.82, 38.55], [-5.61, 7.39, 38.55], [-5.4, 11.0, 36.8], [-0.43, 1.6, 36.84], [2.5, 4.07, 36.85], [-3.58, 13.13, 35.15], [-4.94, 9.34, 35.06], [0.67, 1.86, 35.09], [1.69, 2.13, 33.27], [-0.81, 1.48, 33.59], [2.49, 4.01, 33.44], [-3.55, 4.36, 54.68], [-3.3, 11.49, 53.94], [-3.77, 9.59, 54.19], [-2.65, 9.88, 52.34], [-4.91, 9.33, 52.56], [-5.6, 7.39, 52.45], [-5.4, 10.97, 50.75], [-2.26, 8.22, 50.68], [-3.82, 9.59, 50.71], [-2.68, 9.87, 48.99], [-4.03, 6.02, 48.99], [-1.11, 8.49, 48.99], [-4.48, 7.67, 47.25], [-3.13, 11.53, 47.25], [-3.81, 9.59, 47.25], [-2.68, 9.87, 45.51], [-4.03, 6.02, 45.51], [-5.61, 7.39, 45.51], [0.02, 8.77, 43.77], [-3.13, 11.53, 43.77], [-3.81, 9.59, 43.77], [-2.68, 9.87, 42.03], [-4.03, 6.02, 42.03], [-5.61, 7.39, 42.03], [-4.48, 7.67, 40.29], [-2.23, 8.22, 40.29], [-3.81, 9.59, 40.29], [-2.68, 9.87, 38.55], [-4.93, 9.33, 38.55], [-1.11, 8.49, 38.55], [-4.48, 7.68, 36.82], [-3.13, 11.52, 36.83], [-3.81, 9.59, 36.81], [-2.66, 9.87, 35.07], [-4.02, 6.06, 35.09], [-5.59, 7.38, 35.07], [-4.45, 7.65, 33.25], [-3.2, 11.59, 33.36], [-3.72, 9.57, 33.37], [0.95, 5.46, 54.68], [-2.4, 8.18, 53.94], [-2.87, 6.28, 54.19], [-1.75, 6.57, 52.34], [-4.01, 6.02, 52.56], [-1.1, 8.49, 52.45], [-4.5, 7.66, 50.75], [-1.35, 4.91, 50.68], [-2.91, 6.28, 50.71], [-1.78, 6.57, 48.99], [0.47, 7.12, 48.99], [-0.21, 5.18, 48.99], [0.02, 8.77, 47.25], [-2.23, 8.22, 47.25], [-2.91, 6.29, 47.25], [-1.78, 6.57, 45.51], [0.47, 7.12, 45.51], [-1.11, 8.49, 45.51], [0.92, 5.46, 43.77], [-2.23, 8.22, 43.77], [-2.91, 6.29, 43.77], [-1.78, 6.57, 42.03], [0.47, 7.12, 42.03], [-1.11, 8.49, 42.03], [0.02, 8.77, 40.29], [-1.33, 4.92, 40.29], [-2.91, 6.29, 40.29], [-1.78, 6.57, 38.55], [-4.03, 6.02, 38.55], [-0.21, 5.18, 38.55], [0.03, 8.76, 36.81], [-2.23, 8.24, 36.83], [-2.91, 6.3, 36.83], [-1.76, 6.57, 35.13], [0.5, 7.06, 35.09], [-1.05, 8.5, 35.11], [-3.39, 4.42, 33.49], [-2.09, 8.22, 33.36], [-2.79, 6.31, 33.35]], "relaxed_positions_A": [[-0.9, 7.06, 6.76], [-2.7, 8.66, 7.07], [-0.9, 6.47, 9.11], [-2.7, 4.87, 9.41], [-0.9, 8.24, 12.13], [-2.7, 6.64, 12.42], [-0.9, 4.44, 14.49], [-2.7, 6.03, 14.79], [-0.9, 7.19, 17.39], [-2.7, 8.79, 17.68], [-0.9, 6.58, 19.75], [-2.7, 4.99, 20.05], [-0.9, 8.24, 22.65], [-2.7, 6.64, 22.94], [-0.9, 4.44, 25.01], [-2.7, 6.03, 25.31], [-0.76, 7.68, 27.53], [-2.67, 8.96, 28.1], [-0.7, 8.42, 31.39], [-3.06, 6.15, 31.35], [-4.5, 7.06, 6.76], [-6.3, 8.66, 7.07], [-4.5, 6.47, 9.11], [-2.7, 9.28, 9.41], [-4.5, 8.24, 12.13], [-2.7, 11.05, 12.42], [-0.9, 8.85, 14.49], [-2.7, 10.44, 14.79], [-4.5, 7.19, 17.39], [-6.3, 8.79, 17.68], [-4.5, 6.58, 19.75], [-2.7, 9.4, 20.05], [-4.5, 8.24, 22.65], [-2.7, 11.05, 22.94], [-0.9, 8.85, 25.01], [-2.7, 10.44, 25.31], [-4.32, 7.52, 27.44], [-6.32, 8.86, 28.06], [-5.75, 7.2, 31.25], [-3.71, 9.55, 31.36], [-4.5, 11.46, 6.76], [0.9, 4.25, 7.07], [-4.5, 10.87, 9.11], [-6.3, 9.28, 9.41], [2.7, 3.83, 12.13], [0.9, 2.24, 12.42], [-4.5, 8.85, 14.49], [0.9, 1.63, 14.79], [-4.5, 11.6, 17.39], [0.9, 4.38, 17.68], [-4.5, 10.99, 19.75], [-6.3, 9.4, 20.05], [2.7, 3.83, 22.65], [0.9, 2.24, 22.94], [-4.5, 8.85, 25.01], [0.9, 1.63, 25.31], [2.55, 3.2, 27.34], [1.01, 4.77, 28.03], [1.45, 1.96, 30.91], [0.12, 0.17, 30.36], [-0.9, 2.65, 6.76], [-2.7, 4.25, 7.07], [-0.9, 2.06, 9.11], [0.9, 4.87, 9.41], [-0.9, 3.83, 12.13], [0.9, 6.64, 12.42], [2.7, 4.44, 14.49], [0.9, 6.03, 14.79], [-0.9, 2.78, 17.39], [-2.7, 4.38, 17.68], [-0.9, 2.17, 19.75], [0.9, 4.99, 20.05], [-0.9, 3.83, 22.65], [0.9, 6.64, 22.94], [2.7, 4.44, 25.01], [0.9, 6.03, 25.31], [-0.82, 3.46, 28.8], [-2.72, 4.78, 28.1], [-0.85, 4.71, 31.03], [-2.23, 2.78, 31.63], [-5.34, 10.97, 54.68], [-1.49, 4.87, 53.95], [-1.96, 2.98, 54.19], [-0.83, 3.27, 52.35], [0.5, 7.12, 52.57], [-0.19, 5.18, 52.46], [0.01, 8.76, 50.76], [-0.44, 1.6, 50.69], [-2.0, 2.97, 50.72], [-0.87, 3.26, 48.99], [1.38, 3.81, 48.99], [0.71, 1.88, 48.99], [0.93, 5.46, 47.25], [-1.32, 4.92, 47.25], [-1.99, 2.98, 47.25], [-0.87, 3.26, 45.52], [1.38, 3.81, 45.52], [-0.19, 5.18, 45.52], [-5.37, 10.98, 43.78], [-1.32, 4.92, 43.78], [-1.99, 2.98, 43.78], [-0.87, 3.26, 42.04], [1.38, 3.81, 42.04], [-0.19, 5.18, 42.04], [0.93, 5.46, 40.3], [-0.42, 1.61, 40.3], [-1.99, 2.98, 40.3], [-0.87, 3.26, 38.56], [0.48, 7.12, 38.56], [0.71, 1.88, 38.56], [0.93, 5.44, 36.85], [-1.34, 4.93, 36.87], [-1.99, 2.97, 36.85], [-0.86, 3.31, 35.18], [1.35, 3.85, 35.03], [-0.2, 5.2, 35.19], [1.48, 4.27, 31.68], [-1.07, 5.0, 33.42], [-1.9, 3.09, 33.5], [-4.44, 7.66, 54.68], [-0.59, 1.57, 53.95], [2.54, 4.08, 54.19], [-7.14, 8.78, 52.35], [1.4, 3.82, 52.57], [0.71, 1.88, 52.46], [0.91, 5.46, 50.76], [-3.14, 11.53, 50.69], [2.5, 4.08, 50.72], [-3.57, 13.18, 48.99], [-4.92, 9.33, 48.99], [-5.6, 7.39, 48.99], [-5.37, 10.98, 47.25], [-0.42, 1.61, 47.25], [2.51, 4.08, 47.25], [-3.57, 13.18, 45.52], [-4.92, 9.33, 45.52], [0.71, 1.88, 45.52], [-4.47, 7.67, 43.78], [-0.42, 1.61, 43.78], [2.51, 4.08, 43.78], [-3.57, 13.18, 42.04], [-4.92, 9.33, 42.04], [0.71, 1.88, 42.04], [-5.37, 10.98, 40.3], [-3.12, 11.53, 40.3], [2.51, 4.08, 40.3], [-3.57, 13.18, 38.56], [1.38, 3.81, 38.56], [-5.6, 7.39, 38.56], [-5.39, 10.99, 36.79], [-0.42, 1.59, 36.84], [2.51, 4.07, 36.84], [-3.56, 13.12, 35.16], [-4.95, 9.34, 35.04], [0.67, 1.86, 35.08], [1.69, 2.16, 33.24], [-0.79, 1.46, 33.61], [2.48, 4.01, 33.42], [-3.54, 4.36, 54.68], [-3.29, 11.49, 53.95], [-3.76, 9.59, 54.19], [-2.63, 9.88, 52.35], [-4.9, 9.33, 52.57], [-5.59, 7.39, 52.46], [-5.39, 10.97, 50.76], [-2.24, 8.22, 50.69], [-3.8, 9.59, 50.72], [-2.67, 9.87, 48.99], [-4.02, 6.02, 48.99], [-1.09, 8.49, 48.99], [-4.47, 7.67, 47.25], [-3.12, 11.53, 47.25], [-3.8, 9.59, 47.25], [-2.67, 9.87, 45.52], [-4.02, 6.02, 45.52], [-5.6, 7.39, 45.52], [0.03, 8.77, 43.78], [-3.12, 11.53, 43.78], [-3.8, 9.59, 43.78], [-2.67, 9.87, 42.04], [-4.02, 6.02, 42.04], [-5.6, 7.39, 42.04], [-4.47, 7.67, 40.3], [-2.22, 8.22, 40.3], [-3.8, 9.59, 40.3], [-2.67, 9.87, 38.56], [-4.92, 9.33, 38.56], [-1.09, 8.49, 38.56], [-4.48, 7.69, 36.82], [-3.12, 11.51, 36.84], [-3.8, 9.59, 36.8], [-2.66, 9.87, 35.06], [-4.03, 6.05, 35.1], [-5.58, 7.39, 35.06], [-4.45, 7.66, 33.27], [-3.2, 11.59, 33.36], [-3.73, 9.56, 33.35], [0.96, 5.46, 54.68], [-2.39, 8.18, 53.95], [-2.86, 6.28, 54.19], [-1.73, 6.57, 52.35], [-4.0, 6.02, 52.57], [-1.09, 8.49, 52.46], [-4.49, 7.66, 50.76], [-1.34, 4.91, 50.69], [-2.9, 6.28, 50.72], [-1.77, 6.57, 48.99], [0.48, 7.12, 48.99], [-0.19, 5.18, 48.99], [0.03, 8.77, 47.25], [-2.22, 8.22, 47.25], [-2.9, 6.29, 47.25], [-1.77, 6.57, 45.52], [0.48, 7.12, 45.52], [-1.09, 8.49, 45.52], [0.93, 5.46, 43.78], [-2.22, 8.22, 43.78], [-2.9, 6.29, 43.78], [-1.77, 6.57, 42.04], [0.48, 7.12, 42.04], [-1.09, 8.49, 42.04], [0.03, 8.77, 40.3], [-1.32, 4.92, 40.3], [-2.9, 6.29, 40.3], [-1.77, 6.57, 38.56], [-4.02, 6.02, 38.56], [-0.19, 5.18, 38.56], [0.04, 8.75, 36.8], [-2.22, 8.24, 36.83], [-2.9, 6.3, 36.83], [-1.76, 6.58, 35.13], [0.51, 7.05, 35.08], [-1.06, 8.5, 35.09], [-3.39, 4.41, 33.48], [-2.09, 8.22, 33.34], [-2.8, 6.3, 33.34]], "largest_force_eV_per_A": 0.066}, "notes_on_the_results": {"warnings": ["The joined cell has rearranged, moving an atom of S in GeS by 2.6 Å and an atom of Li in LiZnN by 2.1 Å, and another search could end elsewhere.", "The crystals have begun to react or mix, and the values include that. These atoms have lost at least half of their shortest bonds to their own crystal, and are bonded to the other: 1 Li of LiZnN (from N to S)."]}, "run_times": ["structure search with the learned potential PET-MAD and D3 (236 atoms): 681 s on 16 vCPUs (AMD EPYC).", "r²SCAN+rVV10 potentials and edges of a bulk crystal in our DFT code, 2 runs (3 to 8 atoms): 3 to 6 s each on 16 vCPUs (AMD EPYC, Intel Xeon).", "HSE06 band edges of a bulk crystal in our DFT code, 2 runs (3 to 8 atoms): 5 to 6 s each on 16 vCPUs (AMD EPYC).", "r²SCAN+rVV10 relaxation of a slab in our DFT code, 3 runs (80 to 236 atoms): 227 to 1,023 s each on 16 vCPUs (Intel Xeon).", "r²SCAN+rVV10 single point of a slab in our DFT code, 3 runs (80 to 236 atoms): 39 to 458 s each on 16 vCPUs (Intel Xeon)."]}